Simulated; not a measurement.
{"material": "Fm-3m Rb₂PtCl₆(100) on Ia-3 Sc₂O₃(100)", "family": "junctions of semiconductors and insulators", "design": {"substrate": "Sc2O3", "film": "Rb2PtCl6", "fit": 1}, "method": "One abrupt interface between two stoichiometric slabs in vacuum, at 0 K, with the film strained to the substrate. Indices are on the axes of each space group's standard setting. Each crystal was relaxed beforehand in r²SCAN+rVV10 in VASP. The learned potential PET-MAD ranked its faces and endings, and with D3 chose the arrangement, and but for magnetic metals and some other magnets set the film's thinning and inner displacements and each slab's far face, which DFT holds as they are. r²SCAN+rVV10 in our DFT code (PAW, 480 eV, dipole correction) relaxed up to 6 Å on each side of the interface, and the same atoms of each slab alone, for up to three pairs of endings. The values are those of the pair with the highest work of separation less the cost of its two cuts, which is the potential's less what the bare slabs gain in DFT. Band edges are those of the unstrained bulk crystals in HSE06, plus any spin–orbit shift from r²SCAN in VASP, lined up by the atoms' potentials in each slab's middle, and followed to the interface along any field there.", "check_against_measurements": {"summary": "The valence offsets were compared with published measurements on 103 pairs, whatever face was measured, and the conduction offsets on 40, many of them derived from measured gaps. They were 0.91 and 0.93 eV off (root mean square). Half of the valence offsets were within 0.38 eV, but 19 missed by over 1 eV, and the worst by 3.9 eV. Sorted afterwards, those with a face that is said to be made neutral by a partly filled plane, or with a warning of a field, did no better than predicting no change, and those with a gap of over 6 eV were about 1.2 eV off. The work and the dipole are unchecked. About a fifth of the library was added after this comparison: most of its magnets, ordered alloys and semimetals, every crystal of over 24 atoms, and those with Pr, Nd or a noble gas.", "properties": {"valence offset": {"bar": "missed, with a mean error in a change of 0.92 eV, against a bar of 0.35 and 1.76 for predicting no change", "least_change_taken_as_resolved": "0.95 eV"}, "conduction offset": {"bar": "missed, with a mean error in a change of 0.70 eV, against a bar of 0.35 and 1.42 for predicting no change", "least_change_taken_as_resolved": "0.95 eV"}}}, "known_limit": "Our DFT code often warns that a k-mesh, which is shifted off Γ, lacks the crystal's symmetry. For 107 bulk crystals with that warning, the HSE06 gaps were within 0.1 eV of VASP's. Its effect on the slabs is untested.", "warnings": ["Only those faces of Sc₂O₃ that have small cells were tried, so it may have one of lower energy.", "Nothing tests how far the two crystals would react in time, or whether this interface could be grown. Other faces, endings or oxygen contents can give very different values."], "caution": "Some of these results are doubtful; see the notes after them.", "substrate": {"formula": "Sc2O3", "space_group": "Ia-3", "lattice_lengths_A": [9.841, 9.841, 9.841], "face": "(100)", "cells_in_the_ending": 1, "outer_planes_before_relaxing": "O, Sc₂ at 1.2 Å, Sc₂ at 1.5 Å, O₇ at 2.3 Å (the cut goes through a plane of O₈, and leaves it partly filled, with O)", "on_the_relaxed_bare_face": "each element's outermost atom lies at a depth of 0.0 Å for O and 1.2 Å for Sc", "hse06_gap_eV": 5.69, "r2scan_rvv10_gap_without_spin_orbit_coupling_eV": 4.42, "spin_orbit_coupling_included": false, "bare_ionisation_energy_eV": 6.22, "bare_electron_affinity_eV": 0.53}, "film": {"formula": "Rb2PtCl6", "space_group": "Fm-3m", "lattice_lengths_A": [9.836, 9.836, 9.836], "face": "(100)", "cells_in_the_ending": 1, "outer_planes_before_relaxing": "RbCl, PtCl₄ at 2.5 Å (the cut goes through a plane of Rb₂Cl₂, and leaves it partly filled, with RbCl)", "on_the_relaxed_bare_face": "each element's outermost atom lies at a depth of 0.0 Å for Cl, 0.3 Å for Rb and 2.3 Å for Pt", "note": "The lattice lengths are the unstrained crystal's, and the bare levels the strained film's.", "hse06_gap_eV": 3.02, "r2scan_rvv10_gap_without_spin_orbit_coupling_eV": 2.03, "spin_orbit_coupling_included": true, "bare_ionisation_energy_eV": 6.35, "bare_electron_affinity_eV": 3.33}, "fit": "2 cells of Rb₂PtCl₆(100) on 1 of Sc₂O₃(100), with [010] along [001], in 96.9 Å² and 232 atoms; the film is strained by +0.1% and +0.1% in the plane and +0.2% along its normal", "values": {"valence_offset_eV": -1.26, "conduction_offset_eV": -3.93, "work_of_separation_J_per_m2": 0.74, "shortest_distance_across_A": 2.56, "interface_dipole_eV": -1.13, "alignment": "staggered (type II), with the lower conduction edge in Rb₂PtCl₆ and the higher valence edge in Sc₂O₃"}, "standard_errors": {}, "definitions": {"valence_offset_eV": "The film's valence edge less the substrate's.", "conduction_offset_eV": "The film's conduction edge less the substrate's.", "work_of_separation_J_per_m2": "The energy to part the interface into two relaxed slabs, with the film still strained.", "shortest_distance_across_A": "The shortest distance between an atom of the substrate and one of the film.", "interface_dipole_eV": "How far joining raises the film's levels against the substrate's, from where a common vacuum level puts them."}, "search": ["the learned potential PET-MAD, with D3's dispersion, relaxed 32 placings of 2 pairs of endings, and has a work of separation of 0.95 J/m² for this one", "Sc₂O₃ ends, before relaxing and in one cell of its face, in O, Sc₂ at 1.2 Å, Sc₂ at 1.5 Å, O₇ at 2.3 Å (the cut goes through a plane of O₈, and leaves it partly filled, with O)", "Rb₂PtCl₆ ends, before relaxing and in one cell of its face, in RbCl, PtCl₄ at 2.5 Å (the cut goes through a plane of Rb₂Cl₂, and leaves it partly filled, with RbCl)"], "other_endings": ["in the same DFT with Sc₂O₃ ending in O₂, Sc₂ at 1.2 Å, Sc₂ at 1.5 Å, O₆ at 2.3 Å (the cut goes through a plane of O₈, and leaves it partly filled, with O₂), which ranks 0.04 J/m² behind: valence offset −0.06 eV, conduction offset −2.73 eV, dipole −1.62 eV and work of separation 0.59 J/m², with a bare ionisation energy of 7.90 eV for Sc₂O₃ and Cl–O nearest across (its joined cell's furthest atom, of Cl, moved 1.07 Å; less sure, for a rearranged bare slab)"], "bonding": "shortest distance across 2.56 Å (Rb–O, the film's atom first); contacts within 1.17 times their covalent radii and 0.7 Å of both atoms' shortest: Rb–O 4.1 per nm² at 2.56–3.03 Å, Cl–Sc 5.2 per nm² at 2.70–2.93 Å", "structure": {"cell_A": [[9.841, 0.0, 0.0], [0.0, 9.841, 0.0], [0.0, 0.0, 56.0]], "symbols": "O Sc Sc Sc Sc O O O O O O O O O O O Sc Sc Sc Sc Sc Sc Sc Sc O O O O O O O O O O O O Sc Sc Sc Sc Sc Sc Sc Sc O O O O O O O O O O O O Sc Sc Sc Sc Sc Sc Sc Sc O O O O O O O O O O O O Sc Sc Sc Sc Sc Sc Sc Sc O O O O O O O O O O O O Sc Sc Sc Sc Sc Sc Sc Sc O O O O O O O O O O O O Sc Sc Sc Sc Sc Sc Sc Sc O O O O O O O O O O O O Sc Sc Sc Sc Sc Sc Sc Sc O O O O O O O O O O O Sc Sc Sc Sc O Rb Cl Pt Cl Cl Cl Cl Cl Rb Rb Cl Pt Cl Cl Cl Cl Cl Rb Rb Cl Pt Cl Cl Cl Cl Cl Rb Rb Cl Pt Cl Cl Cl Cl Cl Rb Rb Cl Pt Cl Cl Cl Cl Cl Rb Rb Cl Pt Cl Cl Cl Cl Cl Rb Rb Cl Pt Cl Cl Cl Cl Cl Rb Rb Cl Pt Cl Cl Cl Cl Cl Rb", "substrate_atoms": 160, "positions_from_the_learned_potential_A": [[8.39, 6.14, 7.32], [4.57, 7.18, 8.51], [9.37, 7.32, 8.48], [2.41, 0.12, 8.83], [7.64, 4.93, 8.69], [1.34, 8.16, 9.03], [8.88, 3.5, 9.38], [6.15, 6.56, 9.3], [3.66, 1.53, 9.32], [3.5, 5.94, 9.42], [8.45, 8.69, 9.48], [6.58, 0.97, 9.51], [6.22, 3.91, 9.78], [1.18, 1.06, 9.93], [8.75, 6.11, 9.97], [3.91, 8.7, 9.53], [7.35, 7.49, 10.78], [7.42, 2.4, 10.49], [2.57, 2.32, 10.82], [2.43, 7.29, 10.71], [5.1, 0.45, 10.53], [9.69, 4.53, 10.88], [9.76, 9.53, 10.77], [5.03, 5.15, 10.72], [8.8, 1.18, 11.69], [3.89, 3.72, 11.66], [5.93, 8.7, 11.66], [1.1, 6.07, 11.63], [3.43, 1.04, 12.03], [1.53, 8.73, 11.94], [6.45, 6.02, 12.01], [8.31, 3.84, 12.07], [3.75, 6.43, 12.08], [6.11, 1.56, 12.09], [8.65, 8.36, 12.17], [1.2, 3.4, 11.99], [2.49, 4.91, 12.81], [7.33, 0.06, 12.82], [9.48, 2.44, 13.18], [0.35, 7.39, 13.17], [5.26, 7.39, 13.15], [4.62, 2.43, 13.17], [7.37, 4.92, 13.53], [2.47, 9.83, 13.51], [6.09, 3.4, 14.23], [3.75, 8.32, 14.23], [1.17, 1.52, 14.23], [8.67, 6.44, 14.23], [6.44, 8.78, 14.33], [8.32, 1.07, 14.33], [3.4, 3.85, 14.33], [1.52, 5.99, 14.33], [1.07, 8.67, 14.68], [5.99, 6.09, 14.68], [3.85, 1.17, 14.68], [8.78, 3.75, 14.68], [2.46, 2.46, 15.62], [2.46, 7.38, 15.62], [7.38, 7.38, 15.62], [7.38, 2.46, 15.62], [0.0, 5.27, 15.62], [4.92, 9.49, 15.62], [4.92, 4.57, 15.62], [0.0, 0.35, 15.62], [3.85, 6.09, 16.56], [8.78, 8.67, 16.56], [1.07, 3.75, 16.56], [5.99, 1.17, 16.56], [8.32, 5.99, 16.91], [6.44, 3.85, 16.91], [1.52, 1.07, 16.91], [3.4, 8.78, 16.91], [8.67, 1.52, 17.01], [1.17, 6.44, 17.01], [3.75, 3.4, 17.01], [6.09, 8.32, 17.01], [7.38, 0.0, 17.73], [2.46, 4.92, 17.73], [4.57, 7.38, 18.08], [5.27, 2.46, 18.08], [0.35, 2.46, 18.08], [9.49, 7.38, 18.08], [2.46, 0.0, 18.43], [7.38, 4.92, 18.43], [1.17, 8.32, 19.15], [8.67, 3.4, 19.15], [6.09, 6.44, 19.15], [3.75, 1.52, 19.15], [1.52, 3.85, 19.25], [3.4, 5.99, 19.25], [8.32, 8.78, 19.25], [6.44, 1.07, 19.25], [5.99, 3.75, 19.6], [1.07, 1.17, 19.6], [8.78, 6.09, 19.6], [3.85, 8.67, 19.6], [7.38, 7.38, 20.54], [7.38, 2.46, 20.54], [2.46, 2.46, 20.54], [2.46, 7.38, 20.54], [4.92, 0.35, 20.54], [0.0, 4.57, 20.54], [0.0, 9.49, 20.54], [4.92, 5.27, 20.54], [8.78, 1.17, 21.48], [3.85, 3.75, 21.48], [5.99, 8.67, 21.48], [1.07, 6.09, 21.48], [3.4, 1.07, 21.83], [1.52, 8.78, 21.83], [6.44, 5.99, 21.83], [8.32, 3.85, 21.83], [3.75, 6.44, 21.94], [6.09, 1.52, 21.94], [8.67, 8.32, 21.94], [1.17, 3.4, 21.94], [2.48, 4.91, 22.64], [7.37, 0.02, 22.65], [9.5, 2.45, 23.01], [0.36, 7.41, 23.02], [5.22, 7.41, 23.01], [4.58, 2.46, 23.02], [7.35, 4.93, 23.37], [2.5, 9.8, 23.36], [6.09, 3.42, 24.02], [3.74, 8.3, 24.07], [1.2, 1.49, 24.01], [8.65, 6.43, 24.19], [6.4, 8.82, 24.14], [8.31, 1.1, 24.17], [3.41, 3.84, 24.16], [1.54, 6.01, 24.08], [1.03, 8.68, 24.48], [5.94, 6.13, 24.5], [3.94, 1.16, 24.51], [8.75, 3.75, 24.51], [2.51, 2.34, 25.47], [2.43, 7.43, 25.64], [7.28, 7.57, 25.37], [7.37, 2.51, 25.44], [0.18, 5.25, 25.28], [4.79, 9.45, 25.65], [4.81, 4.69, 25.46], [0.05, 0.34, 25.45], [3.61, 5.96, 26.38], [8.64, 8.78, 26.23], [1.14, 3.7, 26.16], [5.96, 1.19, 26.78], [6.42, 3.93, 26.62], [1.44, 1.15, 26.7], [3.28, 8.87, 26.63], [8.58, 1.63, 26.92], [0.97, 6.33, 26.76], [3.72, 3.3, 26.96], [6.18, 8.34, 26.88], [7.47, 9.74, 27.48], [2.19, 4.87, 27.51], [5.37, 2.82, 27.81], [0.39, 2.41, 27.78], [0.78, 4.07, 28.67], [7.08, 7.11, 48.36], [9.54, 4.65, 48.68], [9.54, 4.66, 46.33], [2.04, 4.66, 46.3], [7.2, 4.64, 46.3], [9.55, 6.99, 46.31], [9.53, 2.32, 46.3], [9.54, 4.66, 44.0], [2.16, 7.12, 43.85], [7.08, 7.12, 43.79], [9.54, 9.58, 43.67], [9.54, 9.58, 41.34], [6.95, 4.65, 41.34], [2.28, 4.66, 41.34], [9.55, 2.07, 41.34], [9.53, 7.24, 41.34], [9.54, 9.58, 39.01], [7.08, 7.12, 38.88], [2.16, 7.12, 38.87], [9.54, 4.66, 38.74], [9.54, 4.66, 36.41], [2.03, 4.65, 36.41], [7.2, 4.66, 36.41], [9.55, 6.99, 36.41], [9.53, 2.32, 36.41], [9.58, 4.63, 34.06], [2.22, 7.03, 34.02], [7.19, 7.17, 34.1], [9.0, 0.2, 33.17], [9.65, 9.49, 30.99], [7.2, 4.6, 31.78], [2.75, 4.89, 30.32], [9.77, 1.9, 30.37], [9.6, 7.25, 31.71], [5.63, 5.36, 28.99], [3.92, 8.26, 29.08], [2.15, 2.19, 48.36], [4.62, 9.57, 48.68], [4.62, 9.58, 46.33], [6.96, 9.58, 46.3], [2.28, 9.56, 46.3], [4.63, 2.07, 46.31], [4.61, 7.24, 46.3], [4.62, 9.58, 44.0], [7.08, 2.2, 43.85], [2.15, 2.2, 43.79], [4.62, 4.66, 43.67], [4.62, 4.66, 41.34], [2.03, 9.57, 41.34], [7.2, 9.58, 41.34], [4.62, 6.99, 41.34], [4.61, 2.32, 41.34], [4.62, 4.66, 39.01], [2.16, 2.2, 38.88], [7.08, 2.2, 38.87], [4.62, 9.58, 38.74], [4.62, 9.58, 36.41], [6.95, 9.57, 36.41], [2.28, 9.58, 36.41], [4.62, 2.07, 36.41], [4.61, 7.24, 36.41], [4.62, 9.6, 34.05], [6.89, 2.34, 34.11], [1.92, 2.04, 34.03], [4.24, 4.15, 33.26], [4.95, 4.75, 31.12], [2.03, 9.57, 31.66], [7.38, 9.39, 30.12], [4.87, 6.95, 31.83], [5.07, 2.44, 30.39], [0.48, 8.9, 28.84], [8.8, 6.01, 28.97]], "relaxed_positions_A": [[8.39, 6.14, 7.32], [4.57, 7.18, 8.51], [9.37, 7.32, 8.48], [2.41, 0.12, 8.83], [7.64, 4.93, 8.69], [1.34, 8.16, 9.03], [8.88, 3.5, 9.38], [6.15, 6.56, 9.3], [3.66, 1.53, 9.32], [3.5, 5.94, 9.42], [8.45, 8.69, 9.48], [6.58, 0.97, 9.51], [6.22, 3.91, 9.78], [1.18, 1.06, 9.93], [8.75, 6.11, 9.97], [3.91, 8.7, 9.53], [7.35, 7.49, 10.78], [7.42, 2.4, 10.49], [2.57, 2.32, 10.82], [2.43, 7.29, 10.71], [5.1, 0.45, 10.53], [9.69, 4.53, 10.88], [9.76, 9.53, 10.77], [5.03, 5.15, 10.72], [8.8, 1.18, 11.69], [3.89, 3.72, 11.66], [5.93, 8.7, 11.66], [1.1, 6.07, 11.63], [3.43, 1.04, 12.03], [1.53, 8.73, 11.94], [6.45, 6.02, 12.01], [8.31, 3.84, 12.07], [3.75, 6.43, 12.08], [6.11, 1.56, 12.09], [8.65, 8.36, 12.17], [1.2, 3.4, 11.99], [2.49, 4.91, 12.81], [7.33, 0.06, 12.82], [9.48, 2.44, 13.18], [0.35, 7.39, 13.17], [5.26, 7.39, 13.15], [4.62, 2.43, 13.17], [7.37, 4.92, 13.53], [2.47, 9.83, 13.51], [6.09, 3.4, 14.23], [3.75, 8.32, 14.23], [1.17, 1.52, 14.23], [8.67, 6.44, 14.23], [6.44, 8.78, 14.33], [8.32, 1.07, 14.33], [3.4, 3.85, 14.33], [1.52, 5.99, 14.33], [1.07, 8.67, 14.68], [5.99, 6.09, 14.68], [3.85, 1.17, 14.68], [8.78, 3.75, 14.68], [2.46, 2.46, 15.62], [2.46, 7.38, 15.62], [7.38, 7.38, 15.62], [7.38, 2.46, 15.62], [0.0, 5.27, 15.62], [4.92, 9.49, 15.62], [4.92, 4.57, 15.62], [0.0, 0.35, 15.62], [3.85, 6.09, 16.56], [8.78, 8.67, 16.56], [1.07, 3.75, 16.56], [5.99, 1.17, 16.56], [8.32, 5.99, 16.91], [6.44, 3.85, 16.91], [1.52, 1.07, 16.91], [3.4, 8.78, 16.91], [8.67, 1.52, 17.01], [1.17, 6.44, 17.01], [3.75, 3.4, 17.01], [6.09, 8.32, 17.01], [7.38, 0.0, 17.73], [2.46, 4.92, 17.73], [4.57, 7.38, 18.08], [5.27, 2.46, 18.08], [0.35, 2.46, 18.08], [9.49, 7.38, 18.08], [2.46, 0.0, 18.43], [7.38, 4.92, 18.43], [1.17, 8.32, 19.15], [8.67, 3.4, 19.15], [6.09, 6.44, 19.15], [3.75, 1.52, 19.15], [1.52, 3.85, 19.25], [3.4, 5.99, 19.25], [8.32, 8.78, 19.25], [6.44, 1.07, 19.25], [5.99, 3.75, 19.6], [1.07, 1.17, 19.6], [8.78, 6.09, 19.6], [3.85, 8.67, 19.6], [7.38, 7.38, 20.54], [7.38, 2.46, 20.54], [2.46, 2.46, 20.54], [2.46, 7.38, 20.54], [4.92, 0.35, 20.54], [0.0, 4.57, 20.54], [0.0, 9.49, 20.54], [4.92, 5.27, 20.54], [8.78, 1.17, 21.48], [3.85, 3.75, 21.48], [5.99, 8.67, 21.48], [1.07, 6.09, 21.48], [3.4, 1.07, 21.83], [1.52, 8.78, 21.83], [6.44, 5.99, 21.83], [8.32, 3.85, 21.83], [3.75, 6.44, 21.94], [6.09, 1.52, 21.94], [8.67, 8.32, 21.94], [1.17, 3.4, 21.94], [2.48, 4.91, 22.63], [7.37, 0.02, 22.65], [9.49, 2.45, 23.0], [0.35, 7.41, 23.0], [5.22, 7.41, 23.0], [4.57, 2.46, 23.01], [7.35, 4.93, 23.36], [2.49, 9.8, 23.35], [6.09, 3.43, 24.04], [3.73, 8.3, 24.07], [1.19, 1.5, 24.01], [8.65, 6.44, 24.21], [6.4, 8.83, 24.16], [8.3, 1.1, 24.18], [3.4, 3.84, 24.17], [1.54, 6.01, 24.09], [1.03, 8.68, 24.48], [5.94, 6.14, 24.51], [3.93, 1.16, 24.51], [8.74, 3.75, 24.52], [2.5, 2.35, 25.44], [2.42, 7.44, 25.61], [7.27, 7.56, 25.37], [7.37, 2.52, 25.43], [0.17, 5.26, 25.27], [4.79, 9.45, 25.62], [4.82, 4.69, 25.45], [0.04, 0.34, 25.43], [3.61, 5.96, 26.41], [8.64, 8.79, 26.25], [1.12, 3.71, 26.2], [5.95, 1.18, 26.76], [6.41, 3.93, 26.64], [1.43, 1.15, 26.7], [3.27, 8.89, 26.61], [8.58, 1.65, 26.95], [0.95, 6.33, 26.77], [3.7, 3.3, 26.96], [6.17, 8.33, 26.91], [7.46, 9.75, 27.46], [2.2, 4.88, 27.49], [5.35, 2.8, 27.79], [0.4, 2.42, 27.75], [0.83, 4.07, 28.75], [7.12, 7.09, 48.28], [9.59, 4.63, 48.6], [9.59, 4.64, 46.25], [2.09, 4.64, 46.22], [7.25, 4.62, 46.22], [9.6, 6.97, 46.23], [9.58, 2.3, 46.22], [9.59, 4.64, 43.92], [2.2, 7.1, 43.77], [7.12, 7.1, 43.7], [9.59, 9.56, 43.59], [9.59, 9.56, 41.26], [7.0, 4.63, 41.26], [2.33, 4.64, 41.26], [9.6, 2.05, 41.26], [9.58, 7.22, 41.26], [9.59, 9.56, 38.92], [7.13, 7.1, 38.79], [2.2, 7.1, 38.79], [9.59, 4.64, 38.66], [9.59, 4.64, 36.33], [2.08, 4.63, 36.33], [7.25, 4.64, 36.33], [9.6, 6.98, 36.33], [9.58, 2.3, 36.33], [9.62, 4.62, 34.0], [2.25, 6.99, 33.87], [7.24, 7.16, 33.95], [9.08, 0.15, 33.19], [9.72, 9.45, 30.98], [7.25, 4.64, 31.77], [2.77, 4.75, 30.35], [9.88, 1.86, 30.38], [9.63, 7.2, 31.66], [5.61, 5.28, 29.02], [3.95, 8.13, 28.96], [2.2, 2.17, 48.28], [4.67, 9.55, 48.6], [4.67, 9.56, 46.25], [7.01, 9.56, 46.22], [2.33, 9.54, 46.22], [4.68, 2.05, 46.23], [4.66, 7.22, 46.22], [4.67, 9.56, 43.92], [7.13, 2.18, 43.77], [2.2, 2.18, 43.7], [4.67, 4.64, 43.59], [4.67, 4.64, 41.26], [2.08, 9.55, 41.26], [7.25, 9.56, 41.26], [4.67, 6.98, 41.26], [4.66, 2.3, 41.26], [4.67, 4.64, 38.92], [2.21, 2.18, 38.79], [7.13, 2.18, 38.79], [4.67, 9.56, 38.66], [4.67, 9.56, 36.33], [7.0, 9.55, 36.33], [2.33, 9.56, 36.33], [4.67, 2.05, 36.33], [4.66, 7.22, 36.33], [4.67, 9.59, 33.99], [6.93, 2.32, 33.94], [1.95, 2.04, 33.83], [4.28, 4.16, 33.33], [4.96, 4.71, 31.15], [2.1, 9.49, 31.63], [7.47, 9.39, 30.17], [4.84, 6.93, 31.8], [5.11, 2.43, 30.46], [0.52, 8.87, 28.85], [8.78, 6.01, 28.88]], "largest_force_eV_per_A": 0.057}, "notes_on_the_results": {"warnings": ["Sc₂O₃'s bare levels, and so the dipole, are those of its partly filled plane, and may be far from a real surface's. So may the line-up, where the crystals hardly bond.", "Rb₂PtCl₆'s bare levels, and so the dipole, are those of its partly filled plane, and may be far from a real surface's. So may the line-up, where the crystals hardly bond.", "The joined cell has rearranged, moving an atom of Rb in Rb₂PtCl₆ by 4.2 Å, and another search could end elsewhere.", "Alone, the slab of Rb₂PtCl₆ has rearranged, moving an atom of Rb by 4.9 Å. Its bare levels are that slab's, and the work is measured against it."]}, "run_times": ["structure search with the learned potential PET-MAD and D3 (232 atoms): 865 s on 16 vCPUs (AMD EPYC).", "r²SCAN+rVV10 potentials and edges of a bulk crystal in our DFT code, 2 runs (9 to 40 atoms): 10 to 17 s each on 16 vCPUs (Intel Xeon).", "HSE06 band edges of a bulk crystal in our DFT code (40 atoms): 41 s on 60 vCPUs (AMD EPYC).", "HSE06 band edges of a bulk crystal in our DFT code (9 atoms): 9 s on 16 vCPUs (AMD EPYC).", "r²SCAN+rVV10 relaxation of a slab in our DFT code, 5 runs (72 to 232 atoms): 72 to 1,824 s each on 16 vCPUs (AMD EPYC, Intel Xeon).", "r²SCAN+rVV10 single point of a slab in our DFT code, 5 runs (72 to 232 atoms): 34 to 424 s each on 16 vCPUs (AMD EPYC, Intel Xeon)."]}